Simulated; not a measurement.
{"series": "Adsorption of C2H4 on bixbyite Y₂O₃(111)", "what_changes": "how the surface is ended", "about": "These values are gathered from the members' own records, and the series may have further members that aren't given here. A pair of members is compared in the methods that have both. The methods disagree on it if two put it in opposite orders, each by more than any stated margin, and it's otherwise too close to tell if one is within that margin. Signs are counted likewise. A percentage is null where the mean size is within the margin. Agreement between methods doesn't show that they're right.", "quantities": [{"quantity": "adsorption energy, in eV", "methods_and_checks": ["Plane-wave PAW DFT, with one adsorbate in a periodic slab's cell. A learned potential proposed the poses, r²SCAN+rVV10 relaxed the best, and the other functionals took its lowest structure, which they relaxed again on metals and left as it was elsewhere, so another form may be lower in them. Each value is for the lowest structure found in which the adsorbate stays whole, counted from the clean slab and the free adsorbate, and is negative for binding. A member that reacted in every start, or in effect in its lowest structure, is missing. Reactions weren't searched for and no barrier was calculated, so a member with no remark on a lower product may be only metastable too. Members can also differ in their cell, as each one's coverage shows, and unlike surfaces in their slab's thickness and in how fully they're ended."], "members": [{"member": "bare bixbyite Y₂O₃(111)", "note": "0.5 per nm²; C bonded to the surface's Y at 3.00 Å", "r²SCAN+rVV10": -0.62, "rev-vdW-DF2": -0.52, "RPBE-D3": -0.55, "HSE06-D3": -0.64, "ωB97M-V": -0.63}, {"member": "fluorinated bixbyite Y₂O₃(111), with 3.1 bridging F per nm²", "note": "0.5 per nm²; C bonded to the surface's Y at 3.05 Å; its class is unchecked against measurements", "r²SCAN+rVV10": -0.57, "rev-vdW-DF2": -0.48, "RPBE-D3": -0.55, "HSE06-D3": -0.63, "ωB97M-V": -0.58}, {"member": "hydroxylated bixbyite Y₂O₃(111), with 3.1 bridging OH per nm²", "note": "0.5 per nm²; C bonded to the surface's Y at 3.06 Å; its class is unchecked against measurements", "r²SCAN+rVV10": -0.49, "rev-vdW-DF2": -0.39, "RPBE-D3": -0.46, "HSE06-D3": -0.54, "ωB97M-V": -0.5}], "agreement": {"margin": 0.05, "all methods": {"on_each_member's_sign": {"agree": 3, "disagree": 0}, "on_each_pair's_order": {"agree": 2, "disagree": 0, "too_close_to_tell": 1}}, "rev-vdW-DF2 against r²SCAN+rVV10": {"on_each_member's_sign": {"agree": 3, "disagree": 0}, "on_each_pair's_order": {"agree": 2, "disagree": 0, "too_close_to_tell": 1}, "mean_difference": 0.0967, "mean_absolute_difference_as_percent_of_the_mean_size": 17.3, "mean_absolute_difference_in_changes_between_members_as_percent_of_their_mean_size": 7.7}, "RPBE-D3 against r²SCAN+rVV10": {"on_each_member's_sign": {"agree": 3, "disagree": 0}, "on_each_pair's_order": {"agree": 2, "disagree": 0, "too_close_to_tell": 1}, "mean_difference": 0.04, "mean_absolute_difference_as_percent_of_the_mean_size": 7.1, "mean_absolute_difference_in_changes_between_members_as_percent_of_their_mean_size": 38.5}, "HSE06-D3 against r²SCAN+rVV10": {"on_each_member's_sign": {"agree": 3, "disagree": 0}, "on_each_pair's_order": {"agree": 2, "disagree": 0, "too_close_to_tell": 1}, "mean_difference": -0.0433, "mean_absolute_difference_as_percent_of_the_mean_size": 7.7, "mean_absolute_difference_in_changes_between_members_as_percent_of_their_mean_size": 30.8}, "ωB97M-V against r²SCAN+rVV10": {"on_each_member's_sign": {"agree": 3, "disagree": 0}, "on_each_pair's_order": {"agree": 2, "disagree": 0, "too_close_to_tell": 1}, "mean_difference": -0.01, "mean_absolute_difference_as_percent_of_the_mean_size": 1.8, "mean_absolute_difference_in_changes_between_members_as_percent_of_their_mean_size": 0.0}}}]}